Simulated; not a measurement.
{"series": "Thermal ALD on W(110) with O2 and then NH3", "what_changes": "the metal's precursor", "about": "These values are gathered from the members' own records, and the series may have further members that aren't given here. A pair of members is compared in the methods that have both. The methods disagree on it if two put it in opposite orders, each by more than any stated margin, and it's otherwise too close to tell if one is within that margin. Signs are counted likewise. A percentage is null where the mean size is within the margin. Agreement between methods doesn't show that they're right.", "quantities": [{"quantity": "the lowest temperature at which the film grows, limited or not, in K", "methods_and_checks": ["Our own mean-field simulations of thermal ALD on one face of the film, every 25 °C from 50 to 650 °C, with rate constants from plane-wave DFT: rev-vdW-DF2's structures and vibrations, and each functional's single points. Doses are 10 Pa of the precursor for 2 s and 100 Pa of each co-reactant for 10 s. optB88-vdW is close kin to rev-vdW-DF2, and RPBE has no dispersion, which can give a molecule a false barrier to landing. The model has only the film's own surface and buries free carbon only where a quantity says so, so it can miss the decomposition that ends a real window. It assumes that by-products never return, so that an uphill cycle can run, that a dose of Si or B limits itself, and that just one layer of a compound film can react in a cycle, and mixes freely. It also assumes that H and a co-reactant's own species don't crowd the precursor's, though in DFT's layers they do. Many windows rest on that, so a note gives rev-vdW-DF2's value with shared crowding where it differs. Each cycle has its own list of steps, whose choice can change a carbon-bearing precursor's growth hundreds of times, and decide whether there is any. A full layer can jam, since a step's products need their whole size in it, which can give a false lack of growth. Growth can be very sensitive to those sizes: making one residue 7% smaller cut one cycle's a hundredfold, and giving fragments that differ only in H their own sizes, in place of one, moved some onsets by over 200 K, in several functionals alike. Growth counts as the film's where it's near its composition, the precursor doesn't go on depositing with its residues, and no one foreign solid stays favoured, with over one atom a nm² of its foreign elements on the face, through all the doses (in unlimited growth, the precursor's) of the last cycle, or of most of the last ones where they swing. One usually is after some dose, so a real film may be impure. Growth doesn't count as self-limited where a longer dose of the precursor, or of a co-reactant with Al or Zn, was found to raise the deposit steeply, to several layers. All four functionals put every checked deposition from a halide, a carbonyl or RuO4 too far uphill, by about half of its enthalpy's mean size, so a lack of growth, or etching, may be false even where they agree. This model missed our pass mark against published processes (70% of each outcome right, and temperatures within 50 K, better than guessing their median and 75% in order). So did an earlier version, whose cases guided its changes. It ran at its own doses, on flat faces, and is fitted to no case, but wasn't built blind to any. Growth counted, self-limited or not, at any temperature that the paper tried, unless one foreign solid stayed favoured. The figures are rev-vdW-DF2's. Its new cases are too few for a pass. Of 6 processes that grew the metal, it grew it in 3, but all of those are just old cases with one more dose. In 6 that grew an oxide or a nitride, it grew no metal, but nothing else either. For 7 precursors, its temperatures of decomposition were a mean 219 K from the published ones (42% of the absolute temperature; +162 K with its sign), or 120 K (23%; +40 K) if their carbon can become graphite, against 85 K for guessing their median. Many of the published ones are only upper bounds, and one is disputed. On the old cases, which are no test of the changes, it grew the metal in 19 of the 24 that did (RPBE in 4, and rev-vdW-DF2 in 2 if every adsorbate crowds every other), and wrongly in 3 of the 11 that didn't. It was off by 78 K (16%; +58 K) in 18 lowest reported temperatures of growth, against 47 K for guessing, and by 267 K (50%; +255 K) in 8 of decomposition, or 126 K (24%; +37 K) with graphite, against 86 K. Temperatures outside 50 to 650 °C count as those ends, and without graphite 9 of the 15 precursors didn't decompose below 650 °C. Most of the processes that grew the metal burn the ligands of Ru, Rh or Ir, and none confirms the model's growth from a chloride, or of a silicide or an aluminide. The model also missed our pass mark on published processes for Co, Cu, Ni, Pt, W and four nitrides, with no silicide or aluminide among them. They were listed beforehand, but the model was then changed after runs on closely related cycles, and a few weren't calculated. In rev-vdW-DF2 it grew the metal in 13 of 15 that did (7 if every adsorbate crowds every other, and 4 in RPBE), though two of those were only a Cu precursor's own decomposition. The count stayed at 13 until more of nitrogen's steps were added, which made it 14, but that came after these results had been seen, so the gain is no test. It grew the metal in just 2 of 12 more that had been set aside as poorer tests. It grew a conducting nitride in 2 of 10 that did, and only from 450 °C. Of 28 that gave an oxide, another nitride or nothing, it wrongly grew the conductor in 11 (4 with that crowding), and nothing in 14. With O₂ or O₃ as the only co-reactant, all 12 processes of Co, Cu, Ni and W really gave oxides, but it gave the metal in 7. It was off by a mean 122 K (23% of the absolute temperature; +89 K with its sign) in 11 lowest reported temperatures of growth, most of all on the nitrides, against 79 K for guessing their median. In 11 temperatures of decomposition, many only bounds and none on Cu or Ni, it was off by 264 K (51%; +264 K), or 135 K (26%; +84 K) with graphite, against 66 K. Those figures count as 650 °C the 2 that didn't grow below that, and the 7 that didn't decompose (1 with graphite)."], "members": [{"member": "W((CH3)3CN)2(N(CH3)2)2", "note": "None up to 923 K in RPBE. With shared crowding, none. The cycles already deposit from 698 K in optB88-vdW (solid W2N), and only the favouring of that solid keeps this from counting. How much of it would form wasn't calculated. At 450 °C rev-vdW-DF2 favours solid WC after W((CH3)3CN)2(N(CH3)2)2, by 0.27 eV an atom; and W17O47 after O2, by 1.62 eV an atom; and W17O47 after NH3, by 1.36 eV an atom. The model keeps such atoms on top, for another dose to remove, so a real film may be less pure, or that solid. The precursor's carbon has no sink in the model's main runs, so any that stays shuts the face, and limits the growth by assumption. A lack of deposition by the precursor alone, or a window's upper end, is therefore no sign that it's stable. In the other limit, if its carbon can also become graphite with no barrier, which may be too easy, the precursor alone first goes on depositing at 450 °C in rev-vdW-DF2. Only bare C atoms and chains become graphite, so any other fragments can jam the face, and delay that by over 100 K. Near or below the simulated amounts of O*, DFT's layers rebuild the face or react, so their saturation is unsure, and a real face may go on reacting.", "rev-vdW-DF2": 723.0, "r²SCAN+rVV10": 773.0, "optB88-vdW": 723.0}, {"member": "W(C6H6)2", "note": "With shared crowding, none. The cycles already deposit from 648 K in rev-vdW-DF2 (solid W17O47), 698 K in r²SCAN+rVV10 (solid W17O47) and 623 K in optB88-vdW (solid W17O47), and only the favouring of that solid keeps this from counting. How much of it would form wasn't calculated. At 400 °C rev-vdW-DF2 favours solid WC after W(C6H6)2, by 0.41 eV an atom; and W17O47 after O2, by 1.66 eV an atom; and W17O47 after NH3, by 1.38 eV an atom. The model keeps such atoms on top, for another dose to remove, so a real film may be less pure, or that solid. The precursor's carbon has no sink in the model's main runs, so any that stays shuts the face, and limits the growth by assumption. A lack of deposition by the precursor alone, or a window's upper end, is therefore no sign that it's stable. In the other limit, if its carbon can also become graphite with no barrier, which may be too easy, the precursor alone first goes on depositing at 200 °C in rev-vdW-DF2. Only bare C atoms and chains become graphite, so any other fragments can jam the face, and delay that by over 100 K. Near or below the simulated amounts of O*, DFT's layers rebuild the face or react, so their saturation is unsure, and a real face may go on reacting.", "rev-vdW-DF2": 673.0, "r²SCAN+rVV10": 748.0, "optB88-vdW": 648.0, "RPBE": 923.0}, {"member": "W(CH3)6", "note": "None up to 923 K in RPBE. With shared crowding, none. The cycles already deposit from 373 K in rev-vdW-DF2 (solid W17O47), 323 K in r²SCAN+rVV10 (solid W17O47) and 323 K in optB88-vdW (solid W17O47), and only the favouring of that solid keeps this from counting. How much of it would form wasn't calculated. At 300 °C rev-vdW-DF2 favours solid C after W(CH3)6, by 0.58 eV an atom; and W17O47 after O2, by 1.75 eV an atom; and W17O47 after NH3, by 1.47 eV an atom. The model keeps such atoms on top, for another dose to remove, so a real film may be less pure, or that solid. The precursor's carbon has no sink in the model's main runs, so any that stays shuts the face, and limits the growth by assumption. A lack of deposition by the precursor alone, or a window's upper end, is therefore no sign that it's stable. In the other limit, if its carbon can also become graphite with no barrier, which may be too easy, the precursor alone first goes on depositing at 100 °C in rev-vdW-DF2. Only bare C atoms and chains become graphite, so any other fragments can jam the face, and delay that by over 100 K. At 75 °C in rev-vdW-DF2; 100 °C in r²SCAN+rVV10 the cycles don't settle, but swing, and their mean is given. Such swings need the model's uniform layer, and may not be real. Near or below the simulated amounts of O*, DFT's layers rebuild the face or react, so their saturation is unsure, and a real face may go on reacting.", "rev-vdW-DF2": 473.0, "r²SCAN+rVV10": 548.0, "optB88-vdW": 548.0}, {"member": "W(CO)6", "note": "None up to 923 K in RPBE. With shared crowding, none. The cycles already deposit from 398 K in rev-vdW-DF2 (solid W17O47), 423 K in r²SCAN+rVV10 (solid W17O47) and 348 K in optB88-vdW (solid W17O47), and only the favouring of that solid keeps this from counting. How much of it would form wasn't calculated. The precursor's carbon has no sink in the model's main runs, so any that stays shuts the face, and limits the growth by assumption. A lack of deposition by the precursor alone, or a window's upper end, is therefore no sign that it's stable. In the other limit, if its carbon can also become graphite with no barrier, which may be too easy, the precursor alone still stops up to 650 °C in rev-vdW-DF2. Other residues, or fragments that don't reach bare C, can still shut the face, so that is no sign of stability either. Growth counts as self-limited at 625 to 650 °C in optB88-vdW, but may not be saturated, since at up to 100 K less the deposit rises steeply with a longer dose. Near or below the simulated amounts of O*, DFT's layers rebuild the face or react, so their saturation is unsure, and a real face may go on reacting.", "rev-vdW-DF2": 698.0, "r²SCAN+rVV10": 698.0, "optB88-vdW": 648.0}, {"member": "WBr5", "note": "None up to 923 K in rev-vdW-DF2, r²SCAN+rVV10, optB88-vdW and RPBE. WBr4 (which is assumed to be as volatile as WCl4) leaves as fast as its vapour pressure in the model allows at 150 °C in rev-vdW-DF2; 200 °C in optB88-vdW. That rate is an upper bound, and the pressure can be several powers of ten off, so any etching, onset or end of growth there is unsure. Near or below the simulated amounts of NH*, N* and O*, DFT's layers rebuild the face or react, so their saturation is unsure, and a real face may go on reacting."}, {"member": "WCl5", "note": "None up to 923 K in rev-vdW-DF2, r²SCAN+rVV10, optB88-vdW and RPBE. WCl4 leaves as fast as its vapour pressure in the model allows at 125 °C in rev-vdW-DF2; 75 °C in r²SCAN+rVV10; 150 °C in optB88-vdW. That rate is an upper bound, and the pressure can be several powers of ten off, so any etching, onset or end of growth there is unsure. Near or below the simulated amounts of NH*, N* and O*, DFT's layers rebuild the face or react, so their saturation is unsure, and a real face may go on reacting."}, {"member": "WCl6", "note": "None up to 923 K in rev-vdW-DF2, r²SCAN+rVV10, optB88-vdW and RPBE. WCl5 leaves as fast as its vapour pressure in the model allows at 50 °C in optB88-vdW. That rate is an upper bound, and the pressure can be several powers of ten off, so any etching, onset or end of growth there is unsure. Near or below the simulated amounts of NH*, N* and O*, DFT's layers rebuild the face or react, so their saturation is unsure, and a real face may go on reacting."}, {"member": "WH2Cp2", "note": "With shared crowding, none. The cycles already deposit from 548 K in rev-vdW-DF2 (solid W17O47), 598 K in r²SCAN+rVV10 (solid W17O47), 548 K in optB88-vdW (solid W17O47) and 473 K in RPBE (solid W17O47), and only the favouring of that solid keeps this from counting. How much of it would form wasn't calculated. At 350 °C rev-vdW-DF2 favours solid C after WH2Cp2, by 1.22 eV an atom; and W17O47 after O2, by 1.70 eV an atom; and W17O47 after NH3, by 1.40 eV an atom. The model keeps such atoms on top, for another dose to remove, so a real film may be less pure, or that solid. As the precursor lands, a ligand already lets go of much of its hold on the metal, so its binding includes that, and its first barriers aren't those of the whole molecule. Whether a search finds such a form is partly chance, and can make similar precursors' binding differ by over 2 eV. The precursor's carbon has no sink in the model's main runs, so any that stays shuts the face, and limits the growth by assumption. A lack of deposition by the precursor alone, or a window's upper end, is therefore no sign that it's stable. In the other limit, if its carbon can also become graphite with no barrier, which may be too easy, the precursor alone first goes on depositing at 150 °C in rev-vdW-DF2. Only bare C atoms and chains become graphite, so any other fragments can jam the face, and delay that by over 100 K. Near or below the simulated amounts of O*, DFT's layers rebuild the face or react, so their saturation is unsure, and a real face may go on reacting.", "rev-vdW-DF2": 573.0, "r²SCAN+rVV10": 673.0, "optB88-vdW": 598.0, "RPBE": 598.0}, {"member": "WO2Cl2", "note": "None up to 923 K in rev-vdW-DF2, r²SCAN+rVV10, optB88-vdW and RPBE. In rev-vdW-DF2 WO2Cl2's dose is over 10,000 times its vapour pressure at 50 °C, so it would probably just condense there. The model doesn't let it, so any growth there may be false. Near or below the simulated amounts of NH*, N* and O*, DFT's layers rebuild the face or react, so their saturation is unsure, and a real face may go on reacting."}, {"member": "WOCl4", "note": "None up to 923 K in rev-vdW-DF2, r²SCAN+rVV10, optB88-vdW and RPBE. WCl4 leaves as fast as its vapour pressure in the model allows at 75 °C in r²SCAN+rVV10. That rate is an upper bound, and the pressure can be several powers of ten off, so any etching, onset or end of growth there is unsure. Near or below the simulated amounts of NH*, N* and O*, DFT's layers rebuild the face or react, so their saturation is unsure, and a real face may go on reacting."}], "agreement": {"margin": 25.0, "all methods but RPBE": {"on_each_member's_sign": {"agree": 5, "disagree": 0}, "on_each_pair's_order": {"agree": 6, "disagree": 0, "too_close_to_tell": 4}}, "all methods": {"on_each_member's_sign": {"agree": 5, "disagree": 0}, "on_each_pair's_order": {"agree": 6, "disagree": 0, "too_close_to_tell": 4}}, "r²SCAN+rVV10 against rev-vdW-DF2": {"on_each_member's_sign": {"agree": 5, "disagree": 0}, "on_each_pair's_order": {"agree": 6, "disagree": 0, "too_close_to_tell": 4}, "mean_difference": 60.0, "mean_absolute_difference_as_percent_of_the_mean_size": 9.6, "mean_absolute_difference_in_changes_between_members_as_percent_of_their_mean_size": 36.0}, "optB88-vdW against rev-vdW-DF2": {"on_each_member's_sign": {"agree": 5, "disagree": 0}, "on_each_pair's_order": {"agree": 8, "disagree": 0, "too_close_to_tell": 2}, "mean_difference": 5.0, "mean_absolute_difference_as_percent_of_the_mean_size": 5.6, "mean_absolute_difference_in_changes_between_members_as_percent_of_their_mean_size": 48.0}, "RPBE against rev-vdW-DF2": {"on_each_member's_sign": {"agree": 2, "disagree": 0}, "on_each_pair's_order": {"agree": 1, "disagree": 0}, "mean_difference": 138.0, "mean_absolute_difference_as_percent_of_the_mean_size": 22.1, "mean_absolute_difference_in_changes_between_members_as_percent_of_their_mean_size": 225.0}}}, {"quantity": "the lowest temperature at which one dose of the precursor by itself leaves a C atom a nm² in broken ligands, in K", "methods_and_checks": ["Our own mean-field simulations of thermal ALD on one face of the film, every 25 °C from 50 to 650 °C, with rate constants from plane-wave DFT: rev-vdW-DF2's structures and vibrations, and each functional's single points. Doses are 10 Pa of the precursor for 2 s and 100 Pa of each co-reactant for 10 s. optB88-vdW is close kin to rev-vdW-DF2, and RPBE has no dispersion, which can give a molecule a false barrier to landing. The model has only the film's own surface and buries free carbon only where a quantity says so, so it can miss the decomposition that ends a real window. It assumes that by-products never return, so that an uphill cycle can run, that a dose of Si or B limits itself, and that just one layer of a compound film can react in a cycle, and mixes freely. It also assumes that H and a co-reactant's own species don't crowd the precursor's, though in DFT's layers they do. Many windows rest on that, so a note gives rev-vdW-DF2's value with shared crowding where it differs. Each cycle has its own list of steps, whose choice can change a carbon-bearing precursor's growth hundreds of times, and decide whether there is any. A full layer can jam, since a step's products need their whole size in it, which can give a false lack of growth. Growth can be very sensitive to those sizes: making one residue 7% smaller cut one cycle's a hundredfold, and giving fragments that differ only in H their own sizes, in place of one, moved some onsets by over 200 K, in several functionals alike. Growth counts as the film's where it's near its composition, the precursor doesn't go on depositing with its residues, and no one foreign solid stays favoured, with over one atom a nm² of its foreign elements on the face, through all the doses (in unlimited growth, the precursor's) of the last cycle, or of most of the last ones where they swing. One usually is after some dose, so a real film may be impure. Growth doesn't count as self-limited where a longer dose of the precursor, or of a co-reactant with Al or Zn, was found to raise the deposit steeply, to several layers. All four functionals put every checked deposition from a halide, a carbonyl or RuO4 too far uphill, by about half of its enthalpy's mean size, so a lack of growth, or etching, may be false even where they agree. This model missed our pass mark against published processes (70% of each outcome right, and temperatures within 50 K, better than guessing their median and 75% in order). So did an earlier version, whose cases guided its changes. It ran at its own doses, on flat faces, and is fitted to no case, but wasn't built blind to any. Growth counted, self-limited or not, at any temperature that the paper tried, unless one foreign solid stayed favoured. The figures are rev-vdW-DF2's. Its new cases are too few for a pass. Of 6 processes that grew the metal, it grew it in 3, but all of those are just old cases with one more dose. In 6 that grew an oxide or a nitride, it grew no metal, but nothing else either. For 7 precursors, its temperatures of decomposition were a mean 219 K from the published ones (42% of the absolute temperature; +162 K with its sign), or 120 K (23%; +40 K) if their carbon can become graphite, against 85 K for guessing their median. Many of the published ones are only upper bounds, and one is disputed. On the old cases, which are no test of the changes, it grew the metal in 19 of the 24 that did (RPBE in 4, and rev-vdW-DF2 in 2 if every adsorbate crowds every other), and wrongly in 3 of the 11 that didn't. It was off by 78 K (16%; +58 K) in 18 lowest reported temperatures of growth, against 47 K for guessing, and by 267 K (50%; +255 K) in 8 of decomposition, or 126 K (24%; +37 K) with graphite, against 86 K. Temperatures outside 50 to 650 °C count as those ends, and without graphite 9 of the 15 precursors didn't decompose below 650 °C. Most of the processes that grew the metal burn the ligands of Ru, Rh or Ir, and none confirms the model's growth from a chloride, or of a silicide or an aluminide. The model also missed our pass mark on published processes for Co, Cu, Ni, Pt, W and four nitrides, with no silicide or aluminide among them. They were listed beforehand, but the model was then changed after runs on closely related cycles, and a few weren't calculated. In rev-vdW-DF2 it grew the metal in 13 of 15 that did (7 if every adsorbate crowds every other, and 4 in RPBE), though two of those were only a Cu precursor's own decomposition. The count stayed at 13 until more of nitrogen's steps were added, which made it 14, but that came after these results had been seen, so the gain is no test. It grew the metal in just 2 of 12 more that had been set aside as poorer tests. It grew a conducting nitride in 2 of 10 that did, and only from 450 °C. Of 28 that gave an oxide, another nitride or nothing, it wrongly grew the conductor in 11 (4 with that crowding), and nothing in 14. With O₂ or O₃ as the only co-reactant, all 12 processes of Co, Cu, Ni and W really gave oxides, but it gave the metal in 7. It was off by a mean 122 K (23% of the absolute temperature; +89 K with its sign) in 11 lowest reported temperatures of growth, most of all on the nitrides, against 79 K for guessing their median. In 11 temperatures of decomposition, many only bounds and none on Cu or Ni, it was off by 264 K (51%; +264 K), or 135 K (26%; +84 K) with graphite, against 66 K. Those figures count as 650 °C the 2 that didn't grow below that, and the 7 that didn't decompose (1 with graphite)."], "members": [{"member": "W((CH3)3CN)2(N(CH3)2)2", "note": "Perhaps lower in rev-vdW-DF2, r²SCAN+rVV10, optB88-vdW and RPBE. The precursor's carbon has no sink in the model's main runs, so any that stays shuts the face, and limits the growth by assumption. A lack of deposition by the precursor alone, or a window's upper end, is therefore no sign that it's stable. In the other limit, if its carbon can also become graphite with no barrier, which may be too easy, the precursor alone first goes on depositing at 450 °C in rev-vdW-DF2. Only bare C atoms and chains become graphite, so any other fragments can jam the face, and delay that by over 100 K.", "rev-vdW-DF2": 323.0, "r²SCAN+rVV10": 323.0, "optB88-vdW": 323.0, "RPBE": 323.0}, {"member": "W(C6H6)2", "note": "None up to 923 K in RPBE. Perhaps lower in rev-vdW-DF2, r²SCAN+rVV10 and optB88-vdW. The precursor's carbon has no sink in the model's main runs, so any that stays shuts the face, and limits the growth by assumption. A lack of deposition by the precursor alone, or a window's upper end, is therefore no sign that it's stable. In the other limit, if its carbon can also become graphite with no barrier, which may be too easy, the precursor alone first goes on depositing at 200 °C in rev-vdW-DF2. Only bare C atoms and chains become graphite, so any other fragments can jam the face, and delay that by over 100 K.", "rev-vdW-DF2": 323.0, "r²SCAN+rVV10": 323.0, "optB88-vdW": 323.0}, {"member": "W(CH3)6", "note": "None up to 923 K in RPBE. Perhaps lower in rev-vdW-DF2, r²SCAN+rVV10 and optB88-vdW. The precursor's carbon has no sink in the model's main runs, so any that stays shuts the face, and limits the growth by assumption. A lack of deposition by the precursor alone, or a window's upper end, is therefore no sign that it's stable. In the other limit, if its carbon can also become graphite with no barrier, which may be too easy, the precursor alone first goes on depositing at 100 °C in rev-vdW-DF2. Only bare C atoms and chains become graphite, so any other fragments can jam the face, and delay that by over 100 K.", "rev-vdW-DF2": 323.0, "r²SCAN+rVV10": 323.0, "optB88-vdW": 323.0}, {"member": "W(CO)6", "note": "None up to 923 K in RPBE. Perhaps lower in r²SCAN+rVV10 and optB88-vdW. The precursor's carbon has no sink in the model's main runs, so any that stays shuts the face, and limits the growth by assumption. A lack of deposition by the precursor alone, or a window's upper end, is therefore no sign that it's stable. In the other limit, if its carbon can also become graphite with no barrier, which may be too easy, the precursor alone still stops up to 650 °C in rev-vdW-DF2. Other residues, or fragments that don't reach bare C, can still shut the face, so that is no sign of stability either. Near or below the simulated amounts of O*, DFT's layers rebuild the face or react, so their saturation is unsure, and a real face may go on reacting.", "rev-vdW-DF2": 548.0, "r²SCAN+rVV10": 323.0, "optB88-vdW": 323.0}, {"member": "WH2Cp2", "note": "Perhaps lower in rev-vdW-DF2, r²SCAN+rVV10, optB88-vdW and RPBE. As the precursor lands, a ligand already lets go of much of its hold on the metal, so its binding includes that, and its first barriers aren't those of the whole molecule. Whether a search finds such a form is partly chance, and can make similar precursors' binding differ by over 2 eV. The precursor's carbon has no sink in the model's main runs, so any that stays shuts the face, and limits the growth by assumption. A lack of deposition by the precursor alone, or a window's upper end, is therefore no sign that it's stable. In the other limit, if its carbon can also become graphite with no barrier, which may be too easy, the precursor alone first goes on depositing at 150 °C in rev-vdW-DF2. Only bare C atoms and chains become graphite, so any other fragments can jam the face, and delay that by over 100 K.", "rev-vdW-DF2": 323.0, "r²SCAN+rVV10": 323.0, "optB88-vdW": 323.0, "RPBE": 323.0}], "agreement": {"margin": 25.0, "all methods but RPBE": {"on_each_member's_sign": {"agree": 5, "disagree": 0}, "on_each_pair's_order": {"agree": 0, "disagree": 0, "too_close_to_tell": 10}}, "all methods": {"on_each_member's_sign": {"agree": 5, "disagree": 0}, "on_each_pair's_order": {"agree": 0, "disagree": 0, "too_close_to_tell": 10}}, "r²SCAN+rVV10 against rev-vdW-DF2": {"on_each_member's_sign": {"agree": 5, "disagree": 0}, "on_each_pair's_order": {"agree": 0, "disagree": 0, "too_close_to_tell": 10}, "mean_difference": -45.0, "mean_absolute_difference_as_percent_of_the_mean_size": 12.2, "mean_absolute_difference_in_changes_between_members_as_percent_of_their_mean_size": 100.0}, "optB88-vdW against rev-vdW-DF2": {"on_each_member's_sign": {"agree": 5, "disagree": 0}, "on_each_pair's_order": {"agree": 0, "disagree": 0, "too_close_to_tell": 10}, "mean_difference": -45.0, "mean_absolute_difference_as_percent_of_the_mean_size": 12.2, "mean_absolute_difference_in_changes_between_members_as_percent_of_their_mean_size": 100.0}, "RPBE against rev-vdW-DF2": {"on_each_member's_sign": {"agree": 2, "disagree": 0}, "on_each_pair's_order": {"agree": 0, "disagree": 0, "too_close_to_tell": 1}, "mean_difference": 0.0, "mean_absolute_difference_as_percent_of_the_mean_size": 0.0, "mean_absolute_difference_in_changes_between_members_as_percent_of_their_mean_size": null}}}, {"quantity": "the lowest temperature at which the precursor by itself goes on depositing if its carbon can also become graphite with no barrier, in K", "methods_and_checks": ["Our own mean-field simulations of thermal ALD on one face of the film, every 25 °C from 50 to 650 °C, with rate constants from plane-wave DFT: rev-vdW-DF2's structures and vibrations, and each functional's single points. Doses are 10 Pa of the precursor for 2 s and 100 Pa of each co-reactant for 10 s. optB88-vdW is close kin to rev-vdW-DF2, and RPBE has no dispersion, which can give a molecule a false barrier to landing. The model has only the film's own surface and buries free carbon only where a quantity says so, so it can miss the decomposition that ends a real window. It assumes that by-products never return, so that an uphill cycle can run, that a dose of Si or B limits itself, and that just one layer of a compound film can react in a cycle, and mixes freely. It also assumes that H and a co-reactant's own species don't crowd the precursor's, though in DFT's layers they do. Many windows rest on that, so a note gives rev-vdW-DF2's value with shared crowding where it differs. Each cycle has its own list of steps, whose choice can change a carbon-bearing precursor's growth hundreds of times, and decide whether there is any. A full layer can jam, since a step's products need their whole size in it, which can give a false lack of growth. Growth can be very sensitive to those sizes: making one residue 7% smaller cut one cycle's a hundredfold, and giving fragments that differ only in H their own sizes, in place of one, moved some onsets by over 200 K, in several functionals alike. Growth counts as the film's where it's near its composition, the precursor doesn't go on depositing with its residues, and no one foreign solid stays favoured, with over one atom a nm² of its foreign elements on the face, through all the doses (in unlimited growth, the precursor's) of the last cycle, or of most of the last ones where they swing. One usually is after some dose, so a real film may be impure. Growth doesn't count as self-limited where a longer dose of the precursor, or of a co-reactant with Al or Zn, was found to raise the deposit steeply, to several layers. All four functionals put every checked deposition from a halide, a carbonyl or RuO4 too far uphill, by about half of its enthalpy's mean size, so a lack of growth, or etching, may be false even where they agree. This model missed our pass mark against published processes (70% of each outcome right, and temperatures within 50 K, better than guessing their median and 75% in order). So did an earlier version, whose cases guided its changes. It ran at its own doses, on flat faces, and is fitted to no case, but wasn't built blind to any. Growth counted, self-limited or not, at any temperature that the paper tried, unless one foreign solid stayed favoured. The figures are rev-vdW-DF2's. Its new cases are too few for a pass. Of 6 processes that grew the metal, it grew it in 3, but all of those are just old cases with one more dose. In 6 that grew an oxide or a nitride, it grew no metal, but nothing else either. For 7 precursors, its temperatures of decomposition were a mean 219 K from the published ones (42% of the absolute temperature; +162 K with its sign), or 120 K (23%; +40 K) if their carbon can become graphite, against 85 K for guessing their median. Many of the published ones are only upper bounds, and one is disputed. On the old cases, which are no test of the changes, it grew the metal in 19 of the 24 that did (RPBE in 4, and rev-vdW-DF2 in 2 if every adsorbate crowds every other), and wrongly in 3 of the 11 that didn't. It was off by 78 K (16%; +58 K) in 18 lowest reported temperatures of growth, against 47 K for guessing, and by 267 K (50%; +255 K) in 8 of decomposition, or 126 K (24%; +37 K) with graphite, against 86 K. Temperatures outside 50 to 650 °C count as those ends, and without graphite 9 of the 15 precursors didn't decompose below 650 °C. Most of the processes that grew the metal burn the ligands of Ru, Rh or Ir, and none confirms the model's growth from a chloride, or of a silicide or an aluminide. The model also missed our pass mark on published processes for Co, Cu, Ni, Pt, W and four nitrides, with no silicide or aluminide among them. They were listed beforehand, but the model was then changed after runs on closely related cycles, and a few weren't calculated. In rev-vdW-DF2 it grew the metal in 13 of 15 that did (7 if every adsorbate crowds every other, and 4 in RPBE), though two of those were only a Cu precursor's own decomposition. The count stayed at 13 until more of nitrogen's steps were added, which made it 14, but that came after these results had been seen, so the gain is no test. It grew the metal in just 2 of 12 more that had been set aside as poorer tests. It grew a conducting nitride in 2 of 10 that did, and only from 450 °C. Of 28 that gave an oxide, another nitride or nothing, it wrongly grew the conductor in 11 (4 with that crowding), and nothing in 14. With O₂ or O₃ as the only co-reactant, all 12 processes of Co, Cu, Ni and W really gave oxides, but it gave the metal in 7. It was off by a mean 122 K (23% of the absolute temperature; +89 K with its sign) in 11 lowest reported temperatures of growth, most of all on the nitrides, against 79 K for guessing their median. In 11 temperatures of decomposition, many only bounds and none on Cu or Ni, it was off by 264 K (51%; +264 K), or 135 K (26%; +84 K) with graphite, against 66 K. Those figures count as 650 °C the 2 that didn't grow below that, and the 7 that didn't decompose (1 with graphite)."], "members": [{"member": "W((CH3)3CN)2(N(CH3)2)2", "note": "No temperature can be given in RPBE. The precursor's carbon has no sink in the model's main runs, so any that stays shuts the face, and limits the growth by assumption. A lack of deposition by the precursor alone, or a window's upper end, is therefore no sign that it's stable. In the other limit, if its carbon can also become graphite with no barrier, which may be too easy, the precursor alone first goes on depositing at 450 °C in rev-vdW-DF2. Only bare C atoms and chains become graphite, so any other fragments can jam the face, and delay that by over 100 K.", "rev-vdW-DF2": 723.0, "r²SCAN+rVV10": 798.0, "optB88-vdW": 723.0}, {"member": "W(C6H6)2", "note": "No temperature can be given in RPBE. The precursor's carbon has no sink in the model's main runs, so any that stays shuts the face, and limits the growth by assumption. A lack of deposition by the precursor alone, or a window's upper end, is therefore no sign that it's stable. In the other limit, if its carbon can also become graphite with no barrier, which may be too easy, the precursor alone first goes on depositing at 200 °C in rev-vdW-DF2. Only bare C atoms and chains become graphite, so any other fragments can jam the face, and delay that by over 100 K.", "rev-vdW-DF2": 473.0, "r²SCAN+rVV10": 498.0, "optB88-vdW": 423.0}, {"member": "W(CH3)6", "note": "No temperature can be given in RPBE. With shared crowding, 423 K. The precursor's carbon has no sink in the model's main runs, so any that stays shuts the face, and limits the growth by assumption. A lack of deposition by the precursor alone, or a window's upper end, is therefore no sign that it's stable. In the other limit, if its carbon can also become graphite with no barrier, which may be too easy, the precursor alone first goes on depositing at 100 °C in rev-vdW-DF2. Only bare C atoms and chains become graphite, so any other fragments can jam the face, and delay that by over 100 K.", "rev-vdW-DF2": 373.0, "r²SCAN+rVV10": 398.0, "optB88-vdW": 373.0}, {"member": "W(CO)6", "note": "No temperature can be given in rev-vdW-DF2, r²SCAN+rVV10, optB88-vdW and RPBE. The precursor's carbon has no sink in the model's main runs, so any that stays shuts the face, and limits the growth by assumption. A lack of deposition by the precursor alone, or a window's upper end, is therefore no sign that it's stable. In the other limit, if its carbon can also become graphite with no barrier, which may be too easy, the precursor alone still stops up to 650 °C in rev-vdW-DF2. Other residues, or fragments that don't reach bare C, can still shut the face, so that is no sign of stability either. Near or below the simulated amounts of O*, DFT's layers rebuild the face or react, so their saturation is unsure, and a real face may go on reacting."}, {"member": "WH2Cp2", "note": "With shared crowding, 448 K. As the precursor lands, a ligand already lets go of much of its hold on the metal, so its binding includes that, and its first barriers aren't those of the whole molecule. Whether a search finds such a form is partly chance, and can make similar precursors' binding differ by over 2 eV. The precursor's carbon has no sink in the model's main runs, so any that stays shuts the face, and limits the growth by assumption. A lack of deposition by the precursor alone, or a window's upper end, is therefore no sign that it's stable. In the other limit, if its carbon can also become graphite with no barrier, which may be too easy, the precursor alone first goes on depositing at 150 °C in rev-vdW-DF2. Only bare C atoms and chains become graphite, so any other fragments can jam the face, and delay that by over 100 K.", "rev-vdW-DF2": 423.0, "r²SCAN+rVV10": 448.0, "optB88-vdW": 423.0, "RPBE": 373.0}], "agreement": {"margin": 25.0, "all methods but RPBE": {"on_each_member's_sign": {"agree": 4, "disagree": 0}, "on_each_pair's_order": {"agree": 5, "disagree": 0, "too_close_to_tell": 1}}, "all methods": {"on_each_member's_sign": {"agree": 4, "disagree": 0}, "on_each_pair's_order": {"agree": 5, "disagree": 0, "too_close_to_tell": 1}}, "r²SCAN+rVV10 against rev-vdW-DF2": {"on_each_member's_sign": {"agree": 4, "disagree": 0}, "on_each_pair's_order": {"agree": 6, "disagree": 0}, "mean_difference": 37.5, "mean_absolute_difference_as_percent_of_the_mean_size": 7.5, "mean_absolute_difference_in_changes_between_members_as_percent_of_their_mean_size": 13.6}, "optB88-vdW against rev-vdW-DF2": {"on_each_member's_sign": {"agree": 4, "disagree": 0}, "on_each_pair's_order": {"agree": 5, "disagree": 0, "too_close_to_tell": 1}, "mean_difference": -12.5, "mean_absolute_difference_as_percent_of_the_mean_size": 2.5, "mean_absolute_difference_in_changes_between_members_as_percent_of_their_mean_size": 13.6}}}, {"quantity": "the width of the film's window of self-limited growth up to 400 °C, in K (25 for each temperature in it)", "methods_and_checks": ["Our own mean-field simulations of thermal ALD on one face of the film, every 25 °C from 50 to 650 °C, with rate constants from plane-wave DFT: rev-vdW-DF2's structures and vibrations, and each functional's single points. Doses are 10 Pa of the precursor for 2 s and 100 Pa of each co-reactant for 10 s. optB88-vdW is close kin to rev-vdW-DF2, and RPBE has no dispersion, which can give a molecule a false barrier to landing. The model has only the film's own surface and buries free carbon only where a quantity says so, so it can miss the decomposition that ends a real window. It assumes that by-products never return, so that an uphill cycle can run, that a dose of Si or B limits itself, and that just one layer of a compound film can react in a cycle, and mixes freely. It also assumes that H and a co-reactant's own species don't crowd the precursor's, though in DFT's layers they do. Many windows rest on that, so a note gives rev-vdW-DF2's value with shared crowding where it differs. Each cycle has its own list of steps, whose choice can change a carbon-bearing precursor's growth hundreds of times, and decide whether there is any. A full layer can jam, since a step's products need their whole size in it, which can give a false lack of growth. Growth can be very sensitive to those sizes: making one residue 7% smaller cut one cycle's a hundredfold, and giving fragments that differ only in H their own sizes, in place of one, moved some onsets by over 200 K, in several functionals alike. Growth counts as the film's where it's near its composition, the precursor doesn't go on depositing with its residues, and no one foreign solid stays favoured, with over one atom a nm² of its foreign elements on the face, through all the doses (in unlimited growth, the precursor's) of the last cycle, or of most of the last ones where they swing. One usually is after some dose, so a real film may be impure. Growth doesn't count as self-limited where a longer dose of the precursor, or of a co-reactant with Al or Zn, was found to raise the deposit steeply, to several layers. All four functionals put every checked deposition from a halide, a carbonyl or RuO4 too far uphill, by about half of its enthalpy's mean size, so a lack of growth, or etching, may be false even where they agree. This model missed our pass mark against published processes (70% of each outcome right, and temperatures within 50 K, better than guessing their median and 75% in order). So did an earlier version, whose cases guided its changes. It ran at its own doses, on flat faces, and is fitted to no case, but wasn't built blind to any. Growth counted, self-limited or not, at any temperature that the paper tried, unless one foreign solid stayed favoured. The figures are rev-vdW-DF2's. Its new cases are too few for a pass. Of 6 processes that grew the metal, it grew it in 3, but all of those are just old cases with one more dose. In 6 that grew an oxide or a nitride, it grew no metal, but nothing else either. For 7 precursors, its temperatures of decomposition were a mean 219 K from the published ones (42% of the absolute temperature; +162 K with its sign), or 120 K (23%; +40 K) if their carbon can become graphite, against 85 K for guessing their median. Many of the published ones are only upper bounds, and one is disputed. On the old cases, which are no test of the changes, it grew the metal in 19 of the 24 that did (RPBE in 4, and rev-vdW-DF2 in 2 if every adsorbate crowds every other), and wrongly in 3 of the 11 that didn't. It was off by 78 K (16%; +58 K) in 18 lowest reported temperatures of growth, against 47 K for guessing, and by 267 K (50%; +255 K) in 8 of decomposition, or 126 K (24%; +37 K) with graphite, against 86 K. Temperatures outside 50 to 650 °C count as those ends, and without graphite 9 of the 15 precursors didn't decompose below 650 °C. Most of the processes that grew the metal burn the ligands of Ru, Rh or Ir, and none confirms the model's growth from a chloride, or of a silicide or an aluminide. The model also missed our pass mark on published processes for Co, Cu, Ni, Pt, W and four nitrides, with no silicide or aluminide among them. They were listed beforehand, but the model was then changed after runs on closely related cycles, and a few weren't calculated. In rev-vdW-DF2 it grew the metal in 13 of 15 that did (7 if every adsorbate crowds every other, and 4 in RPBE), though two of those were only a Cu precursor's own decomposition. The count stayed at 13 until more of nitrogen's steps were added, which made it 14, but that came after these results had been seen, so the gain is no test. It grew the metal in just 2 of 12 more that had been set aside as poorer tests. It grew a conducting nitride in 2 of 10 that did, and only from 450 °C. Of 28 that gave an oxide, another nitride or nothing, it wrongly grew the conductor in 11 (4 with that crowding), and nothing in 14. With O₂ or O₃ as the only co-reactant, all 12 processes of Co, Cu, Ni and W really gave oxides, but it gave the metal in 7. It was off by a mean 122 K (23% of the absolute temperature; +89 K with its sign) in 11 lowest reported temperatures of growth, most of all on the nitrides, against 79 K for guessing their median. In 11 temperatures of decomposition, many only bounds and none on Cu or Ni, it was off by 264 K (51%; +264 K), or 135 K (26%; +84 K) with graphite, against 66 K. Those figures count as 650 °C the 2 that didn't grow below that, and the 7 that didn't decompose (1 with graphite)."], "members": [{"member": "W((CH3)3CN)2(N(CH3)2)2", "note": "The precursor's carbon has no sink in the model's main runs, so any that stays shuts the face, and limits the growth by assumption. A lack of deposition by the precursor alone, or a window's upper end, is therefore no sign that it's stable. In the other limit, if its carbon can also become graphite with no barrier, which may be too easy, the precursor alone first goes on depositing at 450 °C in rev-vdW-DF2. Only bare C atoms and chains become graphite, so any other fragments can jam the face, and delay that by over 100 K. Near or below the simulated amounts of O*, DFT's layers rebuild the face or react, so their saturation is unsure, and a real face may go on reacting.", "rev-vdW-DF2": 0.0, "r²SCAN+rVV10": 0.0, "optB88-vdW": 0.0, "RPBE": 0.0}, {"member": "W(C6H6)2", "note": "With shared crowding, 0 K. The precursor's own deposition leaves 0 K of rev-vdW-DF2's window if its carbon can also become graphite with no barrier. At 400 °C rev-vdW-DF2 favours solid WC after W(C6H6)2, by 0.41 eV an atom; and W17O47 after O2, by 1.66 eV an atom; and W17O47 after NH3, by 1.38 eV an atom. The model keeps such atoms on top, for another dose to remove, so a real film may be less pure, or that solid. The precursor's carbon has no sink in the model's main runs, so any that stays shuts the face, and limits the growth by assumption. A lack of deposition by the precursor alone, or a window's upper end, is therefore no sign that it's stable. In the other limit, if its carbon can also become graphite with no barrier, which may be too easy, the precursor alone first goes on depositing at 200 °C in rev-vdW-DF2. Only bare C atoms and chains become graphite, so any other fragments can jam the face, and delay that by over 100 K. Near or below the simulated amounts of O*, DFT's layers rebuild the face or react, so their saturation is unsure, and a real face may go on reacting.", "rev-vdW-DF2": 25.0, "r²SCAN+rVV10": 0.0, "optB88-vdW": 50.0, "RPBE": 0.0}, {"member": "W(CH3)6", "note": "With shared crowding, 0 K. The precursor's own deposition leaves 0 K of rev-vdW-DF2's window if its carbon can also become graphite with no barrier. At 300 °C rev-vdW-DF2 favours solid C after W(CH3)6, by 0.58 eV an atom; and W17O47 after O2, by 1.75 eV an atom; and W17O47 after NH3, by 1.47 eV an atom. The model keeps such atoms on top, for another dose to remove, so a real film may be less pure, or that solid. The precursor's carbon has no sink in the model's main runs, so any that stays shuts the face, and limits the growth by assumption. A lack of deposition by the precursor alone, or a window's upper end, is therefore no sign that it's stable. In the other limit, if its carbon can also become graphite with no barrier, which may be too easy, the precursor alone first goes on depositing at 100 °C in rev-vdW-DF2. Only bare C atoms and chains become graphite, so any other fragments can jam the face, and delay that by over 100 K. At 75 °C in rev-vdW-DF2; 100 °C in r²SCAN+rVV10 the cycles don't settle, but swing, and their mean is given. Such swings need the model's uniform layer, and may not be real. Near or below the simulated amounts of O*, DFT's layers rebuild the face or react, so their saturation is unsure, and a real face may go on reacting.", "rev-vdW-DF2": 225.0, "r²SCAN+rVV10": 150.0, "optB88-vdW": 150.0, "RPBE": 0.0}, {"member": "W(CO)6", "note": "The precursor's carbon has no sink in the model's main runs, so any that stays shuts the face, and limits the growth by assumption. A lack of deposition by the precursor alone, or a window's upper end, is therefore no sign that it's stable. In the other limit, if its carbon can also become graphite with no barrier, which may be too easy, the precursor alone still stops up to 650 °C in rev-vdW-DF2. Other residues, or fragments that don't reach bare C, can still shut the face, so that is no sign of stability either. Growth counts as self-limited at 625 to 650 °C in optB88-vdW, but may not be saturated, since at up to 100 K less the deposit rises steeply with a longer dose. Near or below the simulated amounts of O*, DFT's layers rebuild the face or react, so their saturation is unsure, and a real face may go on reacting.", "rev-vdW-DF2": 0.0, "r²SCAN+rVV10": 0.0, "optB88-vdW": 50.0, "RPBE": 0.0}, {"member": "WBr5", "note": "WBr4 (which is assumed to be as volatile as WCl4) leaves as fast as its vapour pressure in the model allows at 150 °C in rev-vdW-DF2; 200 °C in optB88-vdW. That rate is an upper bound, and the pressure can be several powers of ten off, so any etching, onset or end of growth there is unsure. Near or below the simulated amounts of NH*, N* and O*, DFT's layers rebuild the face or react, so their saturation is unsure, and a real face may go on reacting.", "rev-vdW-DF2": 0.0, "r²SCAN+rVV10": 0.0, "optB88-vdW": 0.0, "RPBE": 0.0}, {"member": "WCl5", "note": "WCl4 leaves as fast as its vapour pressure in the model allows at 125 °C in rev-vdW-DF2; 75 °C in r²SCAN+rVV10; 150 °C in optB88-vdW. That rate is an upper bound, and the pressure can be several powers of ten off, so any etching, onset or end of growth there is unsure. Near or below the simulated amounts of NH*, N* and O*, DFT's layers rebuild the face or react, so their saturation is unsure, and a real face may go on reacting.", "rev-vdW-DF2": 0.0, "r²SCAN+rVV10": 0.0, "optB88-vdW": 0.0, "RPBE": 0.0}, {"member": "WCl6", "note": "WCl5 leaves as fast as its vapour pressure in the model allows at 50 °C in optB88-vdW. That rate is an upper bound, and the pressure can be several powers of ten off, so any etching, onset or end of growth there is unsure. Near or below the simulated amounts of NH*, N* and O*, DFT's layers rebuild the face or react, so their saturation is unsure, and a real face may go on reacting.", "rev-vdW-DF2": 0.0, "r²SCAN+rVV10": 0.0, "optB88-vdW": 0.0, "RPBE": 0.0}, {"member": "WH2Cp2", "note": "With shared crowding, 0 K. The precursor's own deposition leaves 0 K of rev-vdW-DF2's window if its carbon can also become graphite with no barrier. At 350 °C rev-vdW-DF2 favours solid C after WH2Cp2, by 1.22 eV an atom; and W17O47 after O2, by 1.70 eV an atom; and W17O47 after NH3, by 1.40 eV an atom. The model keeps such atoms on top, for another dose to remove, so a real film may be less pure, or that solid. As the precursor lands, a ligand already lets go of much of its hold on the metal, so its binding includes that, and its first barriers aren't those of the whole molecule. Whether a search finds such a form is partly chance, and can make similar precursors' binding differ by over 2 eV. The precursor's carbon has no sink in the model's main runs, so any that stays shuts the face, and limits the growth by assumption. A lack of deposition by the precursor alone, or a window's upper end, is therefore no sign that it's stable. In the other limit, if its carbon can also become graphite with no barrier, which may be too easy, the precursor alone first goes on depositing at 150 °C in rev-vdW-DF2. Only bare C atoms and chains become graphite, so any other fragments can jam the face, and delay that by over 100 K. Near or below the simulated amounts of O*, DFT's layers rebuild the face or react, so their saturation is unsure, and a real face may go on reacting.", "rev-vdW-DF2": 125.0, "r²SCAN+rVV10": 25.0, "optB88-vdW": 100.0, "RPBE": 100.0}, {"member": "WO2Cl2", "note": "In rev-vdW-DF2 WO2Cl2's dose is over 10,000 times its vapour pressure at 50 °C, so it would probably just condense there. The model doesn't let it, so any growth there may be false. Near or below the simulated amounts of NH*, N* and O*, DFT's layers rebuild the face or react, so their saturation is unsure, and a real face may go on reacting.", "rev-vdW-DF2": 0.0, "r²SCAN+rVV10": 0.0, "optB88-vdW": 0.0, "RPBE": 0.0}, {"member": "WOCl4", "note": "WCl4 leaves as fast as its vapour pressure in the model allows at 75 °C in r²SCAN+rVV10. That rate is an upper bound, and the pressure can be several powers of ten off, so any etching, onset or end of growth there is unsure. Near or below the simulated amounts of NH*, N* and O*, DFT's layers rebuild the face or react, so their saturation is unsure, and a real face may go on reacting.", "rev-vdW-DF2": 0.0, "r²SCAN+rVV10": 0.0, "optB88-vdW": 0.0, "RPBE": 0.0}], "agreement": {"margin": 25.0, "all methods but RPBE": {"on_each_member's_sign": {"agree": 1, "disagree": 0, "too_close_to_tell": 9}, "on_each_pair's_order": {"agree": 9, "disagree": 0, "too_close_to_tell": 36}}, "all methods": {"on_each_member's_sign": {"agree": 0, "disagree": 0, "too_close_to_tell": 10}, "on_each_pair's_order": {"agree": 0, "disagree": 1, "too_close_to_tell": 44}}, "r²SCAN+rVV10 against rev-vdW-DF2": {"on_each_member's_sign": {"agree": 1, "disagree": 0, "too_close_to_tell": 9}, "on_each_pair's_order": {"agree": 9, "disagree": 0, "too_close_to_tell": 36}, "mean_difference": -20.0, "mean_absolute_difference_as_percent_of_the_mean_size": 53.3, "mean_absolute_difference_in_changes_between_members_as_percent_of_their_mean_size": 51.2}, "optB88-vdW against rev-vdW-DF2": {"on_each_member's_sign": {"agree": 2, "disagree": 0, "too_close_to_tell": 8}, "on_each_pair's_order": {"agree": 17, "disagree": 0, "too_close_to_tell": 28}, "mean_difference": -2.5, "mean_absolute_difference_as_percent_of_the_mean_size": 46.7, "mean_absolute_difference_in_changes_between_members_as_percent_of_their_mean_size": 48.8}, "RPBE against rev-vdW-DF2": {"on_each_member's_sign": {"agree": 1, "disagree": 0, "too_close_to_tell": 9}, "on_each_pair's_order": {"agree": 8, "disagree": 1, "too_close_to_tell": 36}, "mean_difference": -27.5, "mean_absolute_difference_as_percent_of_the_mean_size": 73.3, "mean_absolute_difference_in_changes_between_members_as_percent_of_their_mean_size": 76.9}}}]}